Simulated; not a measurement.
{"subject": "A substitution in water: the Si–O bond of Si(CH₃)₃–OH, attacked in water by water, helped by H₃PO₄, with 3 further water molecules", "context": "The cluster is a free molecule that stands for one site of a low-k organosilicate, with no lattice to hold it. The etchant is met in hot phosphoric acid. Clusters and etchants are crossed systematically, so this needn't be a workable etch, and one step's rate isn't a film's etch rate.", "cluster_smiles": "C[Si:1](C)(C)[OH:2]", "etchant_smiles": "[OH2:3].OP(O)(O)=O", "numbered_atoms": "1 is the centre, 2 leaves it, and 3 or an atom like it attacks. Protons on N, O, S and halogens are free to move, so the names are of the starting forms.", "total_charge": 0, "method": {"search": "A learned potential (OrbMol-v2), with a correction for the solvent that we fitted to DFT, searched at random for the complexes, intermediates and saddles, with protons passing directly or by way of the other molecules. It kept only paths on which the named etchant breaks the named bond, though a water may bind the centre too, and which leave the cluster's other bonds whole. So an attack by another of the molecules, on another bond or on a capping group may be faster. Most of that search ran on a quicker network that we taught to copy the potential, which then refined the lowest. All structures are closed shells, so no path by way of radicals, or of the solid's own electrons and holes, was searched.", "structures_and_vibrations": "B3LYP-D4 in PySCF, in a C-PCM continuum of water with SMD's radii (but at least 2 Å for metals), then converged the lowest candidates, followed each saddle downhill to both its ends by relaxations in short steps, and gave the vibrations, by differences of its forces. Its basis is def2-SVP on H to F, and def2-TZVP on heavier atoms without the main groups' f functions, with diffuse functions on N, chalcogens and halogens. Every structure, vibration and energy here is from DFT or beyond. ", "energies": "Final energies are single points by PySCF, in the def2-TZVPD basis with density fitting, in SMD's continuum of water at 25 °C, with SMD18's radii for Br and I and at least 2 Å for each metal. Elements past Kr have def2's scalar-relativistic core potentials, and there is no other relativity, no spin–orbit coupling and no counterpoise correction. The second continuum is C-PCM, with 1.2 times the van der Waals radii (1.32 Å for H, and at least 2.4 Å for metals) and no surface tensions. The values in a vacuum are on the same structures. There most ions with two or more negative charges don't bind their last electrons, which only the basis holds in.", "charges_and_bond_orders": "Charges, Wiberg's bond orders (both in intrinsic atomic orbitals) and frontier levels are ωB97M-V's in SMD. Atoms are numbered by their lines in that point's own structure, and angles are in degrees.", "free_energies": "A free energy adds to each method's energy the zero-point and thermal terms of a rigid rotor and harmonic oscillator, with Grimme's free-rotor entropy for soft modes, at 1 mol/L. Each state is the lowest arrangement that was found for it, with no symmetry number or entropy of conformers, so values are for one bond. Changes of conformer and of hydrogen bonds, the moves of protons away from an intermediate's centre or within the reactants' and products' complexes, and a metal's uptake of water are all taken to be fast.", "barriers_and_rates": "The barrier is the largest rise in free energy along the path, from the separate reactants, their complex, or any intermediate that is reached before that rise's top. B3LYP-D4, with estimated thermal terms, judges which minima off the path are so reached. But where such a minimum seemed deep enough to raise the barrier, and its way in lay within about 30 kJ/mol of that top, ωB97M-V at 25 °C settles it for all methods. Every method's barrier is along the path that is lowest by ωB97M-V, which needn't be its own lowest. Rates are Eyring's, with no tunnelling or recrossing. The continuum is that of pure water at 25 °C at every temperature, which is a rough stand-in for a hot or concentrated bath, and its own entropy is counted in the energy. Bringing molecules together costs a gas's entropy here, so a barrier from the separate reactants probably grows too fast with temperature, by roughly 15 kJ/mol in 100 K, and these rates give no reliable activation energy."}, "known_errors": "These calculations missed their check against measurements, in every method. On 31 measured rates of molecules in water, ωB97M-V's barriers are 13 kJ/mol (17%) off on average, which is over a hundredfold in rate. It orders 49 of 53 clearly different pairs of molecules' rates rightly, but its differences are about as far off as the measured ones are large. Against 19 etch rates of Si, Ge and their compounds, each taken as one site's barrier, it's 27 kJ/mol (30%) off, and orders only 16 of 21 clear pairs rightly, so it doesn't predict selectivities. Its 22 activation energies are 30 kJ/mol (51%) too low on average. No molecule tested an oxidation, fluoride's attack on Si, or any bond of Si or Ge but Si–O, and nothing tested HfO₂, ZrO₂, a low-k film or any III–V compound but AlN. For Si–O bonds, ωB97M-V's barriers are 13 kJ/mol (19%) too high on average for four methylsiloxanes with H₃O⁺ and OH⁻, but 30 (30%) too low against six etch rates of silica. Water's own path also runs in such a bath, so a barrier above water's doesn't mean that this etchant slows the step. In our own tests, three new searches in place of the one, with an earlier and less thorough way of following them up, moved 102 barriers by 4 kJ/mol (6%) on average, 13 of them by over 10, and by at most 26. Converging and vibrating the structures again in a triple-zeta basis on every atom moved 21 smaller cases' barriers by 1.2 kJ/mol (1.4%) on average, and by at most 4. The forces leave out the grid's response. Adding it, on a finer grid, moved 34 structures' free energies by 0.3 kJ/mol on average (0.4% of a typical barrier), and by at most 3.", "separate_reactants": {"about": "The zero of every level is the cluster alone at 1 mol/L, and the etchant together with its waters at 1 mol/L, each in the continuum.", "cluster": {"centre": "Si2", "centre's_charge": 1.61, "centre's_neighbours": [{"atoms": "Si2–O5", "group": "OH, which leaves", "length_ang": 1.684, "bond_order": 0.73, "charge": -0.92, "hydrogen_bonds_accepted": 0}, {"atoms": "Si2–C1", "group": "CH₃", "length_ang": 1.867, "bond_order": 0.82, "charge": -0.92, "angle_from_the_leaving_atom": 109}, {"atoms": "Si2–C3", "group": "CH₃", "length_ang": 1.862, "bond_order": 0.84, "charge": -0.91, "angle_from_the_leaving_atom": 104}, {"atoms": "Si2–C4", "group": "CH₃", "length_ang": 1.867, "bond_order": 0.82, "charge": -0.92, "angle_from_the_leaving_atom": 109}], "highest_filled_eV": -10.185, "lowest_empty_eV": 0.965}, "etchant_with_its_waters": {"molecules": "H₃PO₄ + 4 H₂O", "highest_filled_eV": -11.133}}, "mechanism": "associative: the centre takes a new group, and the bond breaks afterwards", "lowest_path_found": [{"point": "the reactants' complex", "molecules": "SiC₃H₁₀O + H₃PO₄ + 4 H₂O", "free_energy_at_25_C_kJ_per_mol": {"PBE0-D3(BJ)": 17.9, "r²SCAN-D4": 19.1, "LC-ωPBE-D3(BJ)": 22.6, "ωB97M-V in C-PCM": 29.1}, "energy_without_thermal_terms_by_ωB97M-V_kJ_per_mol": -33.8, "centre": "Si2", "centre's_charge": 1.58, "centre's_neighbours": [{"atoms": "Si2–O5", "group": "OH, which leaves", "length_ang": 1.699, "bond_order": 0.68, "charge": -0.84, "hydrogen_bonds_accepted": 2}, {"atoms": "Si2–C1", "group": "CH₃", "length_ang": 1.864, "bond_order": 0.83, "charge": -0.91, "angle_from_the_leaving_atom": 108}, {"atoms": "Si2–C3", "group": "CH₃", "length_ang": 1.862, "bond_order": 0.84, "charge": -0.91, "angle_from_the_leaving_atom": 108}, {"atoms": "Si2–C4", "group": "CH₃", "length_ang": 1.86, "bond_order": 0.85, "charge": -0.91, "angle_from_the_leaving_atom": 104}]}, {"point": "saddle 1", "what": "Between the two ends of its descents, Si2–O14 forms and H29 moves from O10 to O5.", "unstable_mode_per_cm": "78i", "that_mode_mostly_changes": ["Si2–O14"], "free_energy_at_25_C_kJ_per_mol": {"PBE0-D3(BJ)": 79.6, "r²SCAN-D4": 78.3, "LC-ωPBE-D3(BJ)": 78.4, "ωB97M-V in C-PCM": 82.9}, "energy_without_thermal_terms_by_ωB97M-V_kJ_per_mol": 15.4, "centre": "Si2", "centre's_charge": 1.52, "centre's_neighbours": [{"atoms": "Si2–O5", "group": "OH₂, which leaves", "length_ang": 1.878, "bond_order": 0.45, "charge": -0.71, "hydrogen_bonds_accepted": 0}, {"atoms": "Si2–C1", "group": "CH₃", "length_ang": 1.866, "bond_order": 0.87, "charge": -0.88, "angle_from_the_leaving_atom": 94}, {"atoms": "Si2–C3", "group": "CH₃", "length_ang": 1.87, "bond_order": 0.86, "charge": -0.89, "angle_from_the_leaving_atom": 98}, {"atoms": "Si2–C4", "group": "CH₃", "length_ang": 1.864, "bond_order": 0.87, "charge": -0.88, "angle_from_the_leaving_atom": 94}, {"atoms": "Si2–O14", "group": "OH₂", "length_ang": 2.313, "bond_order": 0.2, "charge": -0.75, "hydrogen_bonds_accepted": 0, "angle_from_the_leaving_atom": 176}], "other_changing_bonds": [{"atoms": "O5–H29", "length_ang": 1.06, "bond_order": 0.59}, {"atoms": "O10–H29", "length_ang": 1.425, "bond_order": 0.24}]}, {"point": "intermediate 1", "what": "an adduct", "molecules": "SiC₃H₁₃O₂⁺ + H₂PO₄⁻ + 3 H₂O", "free_energy_at_25_C_kJ_per_mol": {"PBE0-D3(BJ)": 79.6, "r²SCAN-D4": 78.6, "LC-ωPBE-D3(BJ)": 78.2, "ωB97M-V in C-PCM": 85.0}, "energy_without_thermal_terms_by_ωB97M-V_kJ_per_mol": 11.6, "centre": "Si2", "centre's_charge": 1.51, "centre's_neighbours": [{"atoms": "Si2–O5", "group": "OH₂, which leaves", "length_ang": 2.114, "bond_order": 0.29, "charge": -0.72, "hydrogen_bonds_accepted": 0}, {"atoms": "Si2–C1", "group": "CH₃", "length_ang": 1.868, "bond_order": 0.87, "charge": -0.88, "angle_from_the_leaving_atom": 89}, {"atoms": "Si2–C3", "group": "CH₃", "length_ang": 1.87, "bond_order": 0.86, "charge": -0.88, "angle_from_the_leaving_atom": 85}, {"atoms": "Si2–C4", "group": "CH₃", "length_ang": 1.871, "bond_order": 0.86, "charge": -0.89, "angle_from_the_leaving_atom": 89}, {"atoms": "Si2–O14", "group": "OH₂", "length_ang": 1.955, "bond_order": 0.39, "charge": -0.71, "hydrogen_bonds_accepted": 0, "angle_from_the_leaving_atom": 175}]}, {"point": "saddle 2", "what": "Between the two ends of its descents, Si2–O5 breaks and H34 moves from O14 to O10.", "unstable_mode_per_cm": "86i", "that_mode_mostly_changes": ["Si2–O5"], "free_energy_at_25_C_kJ_per_mol": {"PBE0-D3(BJ)": 78.2, "r²SCAN-D4": 76.7, "LC-ωPBE-D3(BJ)": 77.3, "ωB97M-V in C-PCM": 81.9}, "energy_without_thermal_terms_by_ωB97M-V_kJ_per_mol": 15.8, "note": "By ωB97M-V, with the thermal terms, it lies under a neighbouring minimum, and so is no barrier from that side.", "centre": "Si2", "centre's_charge": 1.52, "centre's_neighbours": [{"atoms": "Si2–O5", "group": "OH₂, which leaves", "length_ang": 2.357, "bond_order": 0.19, "charge": -0.75, "hydrogen_bonds_accepted": 0}, {"atoms": "Si2–C1", "group": "CH₃", "length_ang": 1.864, "bond_order": 0.87, "charge": -0.88, "angle_from_the_leaving_atom": 86}, {"atoms": "Si2–C3", "group": "CH₃", "length_ang": 1.866, "bond_order": 0.87, "charge": -0.88, "angle_from_the_leaving_atom": 81}, {"atoms": "Si2–C4", "group": "CH₃", "length_ang": 1.868, "bond_order": 0.86, "charge": -0.89, "angle_from_the_leaving_atom": 85}, {"atoms": "Si2–O14", "group": "OH₂", "length_ang": 1.867, "bond_order": 0.46, "charge": -0.71, "hydrogen_bonds_accepted": 0, "angle_from_the_leaving_atom": 175}], "other_changing_bonds": [{"atoms": "O10–H34", "length_ang": 1.41, "bond_order": 0.25}, {"atoms": "O14–H34", "length_ang": 1.065, "bond_order": 0.57}]}, {"point": "the products' complex", "molecules": "SiC₃H₁₀O + H₃PO₄ + 4 H₂O", "free_energy_at_25_C_kJ_per_mol": {"PBE0-D3(BJ)": 6.4, "r²SCAN-D4": 6.8, "LC-ωPBE-D3(BJ)": 9.7, "ωB97M-V in C-PCM": 12.8}, "energy_without_thermal_terms_by_ωB97M-V_kJ_per_mol": -37.7, "centre": "Si2", "centre's_charge": 1.59, "centre's_neighbours": [{"atoms": "Si2–O5", "group": "OH₂, which leaves", "length_ang": 3.863, "bond_order": 0, "charge": -0.74, "hydrogen_bonds_accepted": 2}, {"atoms": "Si2–C1", "group": "CH₃", "length_ang": 1.863, "bond_order": 0.84, "charge": -0.91}, {"atoms": "Si2–C3", "group": "CH₃", "length_ang": 1.865, "bond_order": 0.83, "charge": -0.92}, {"atoms": "Si2–C4", "group": "CH₃", "length_ang": 1.864, "bond_order": 0.83, "charge": -0.92}, {"atoms": "Si2–O12", "group": "OH", "length_ang": 1.689, "bond_order": 0.7, "charge": -0.86, "hydrogen_bonds_accepted": 1}]}], "barrier": {"at_25_C_kJ_per_mol": {"ωB97M-V": 76.7, "PBE0-D3(BJ)": 79.6, "r²SCAN-D4": 78.6, "LC-ωPBE-D3(BJ)": 78.4, "ωB97M-V in C-PCM": 85.0}, "range_over_the_methods_kJ_per_mol": 8.3, "that_range_as_percent_of_ωB97M-V's_barrier": 11, "by_ωB97M-V_it_runs": "from the separate reactants to saddle 1", "its_parts_by_ωB97M-V_kJ_per_mol": {"energy_in_a_vacuum": -0.8, "the_continuum": 16.2, "zero_point_energy": 9.1, "thermal_enthalpy": 0.0, "minus_T_times_entropy": 52.2}, "the_same_rise_by_the_structures'_B3LYP-D4_kJ_per_mol": 79.9}, "rates": [{"celsius": 25, "barrier_by_ωB97M-V_kJ_per_mol": 76.7, "log10_of_the_rate_per_second_with_1_mol_per_L_of_etchant": {"ωB97M-V": -0.6, "PBE0-D3(BJ)": -1.2, "r²SCAN-D4": -1.0, "LC-ωPBE-D3(BJ)": -0.9, "ωB97M-V in C-PCM": -2.1}, "log10_of_the_dilute_rate_constant_from_the_separate_reactants_by_ωB97M-V_L_per_mol_s": -0.6}, {"celsius": 80, "barrier_by_ωB97M-V_kJ_per_mol": 87.1, "log10_of_the_rate_per_second_with_1_mol_per_L_of_etchant": {"ωB97M-V": 0.0, "PBE0-D3(BJ)": -0.5, "r²SCAN-D4": -0.3, "LC-ωPBE-D3(BJ)": -0.3, "ωB97M-V in C-PCM": -1.2}}, {"celsius": 160, "barrier_by_ωB97M-V_kJ_per_mol": 102.4, "log10_of_the_rate_per_second_with_1_mol_per_L_of_etchant": {"ωB97M-V": 0.6, "PBE0-D3(BJ)": 0.3, "r²SCAN-D4": 0.4, "LC-ωPBE-D3(BJ)": 0.4, "ωB97M-V in C-PCM": -0.3}}], "another_path": {"mechanism": "direct: no adduct of the new group was found to lie on the path", "points": ["the reactants' complex", {"point": "saddle 3", "what": "Between the two ends of its descents, Si2–O6 forms, Si2–O5 breaks, H24 moves from O11 to O5 and H25 moves from O6 to O12.", "unstable_mode_per_cm": "74i", "that_mode_mostly_changes": ["Si2–O6"], "free_energy_at_25_C_kJ_per_mol": {"ωB97M-V": 80.2, "PBE0-D3(BJ)": 85.9, "r²SCAN-D4": 84.6, "LC-ωPBE-D3(BJ)": 81.8, "ωB97M-V in C-PCM": 87.0}, "energy_without_thermal_terms_by_ωB97M-V_kJ_per_mol": 34.9, "centre": "Si2", "centre's_charge": 1.54, "centre's_neighbours": [{"atoms": "Si2–O5", "group": "OH₂, which leaves", "length_ang": 1.818, "bond_order": 0.51, "charge": -0.72, "hydrogen_bonds_accepted": 0}, {"atoms": "Si2–C1", "group": "CH₃", "length_ang": 1.867, "bond_order": 0.86, "charge": -0.89, "angle_from_the_leaving_atom": 101}, {"atoms": "Si2–C3", "group": "CH₃", "length_ang": 1.86, "bond_order": 0.87, "charge": -0.89, "angle_from_the_leaving_atom": 98}, {"atoms": "Si2–C4", "group": "CH₃", "length_ang": 1.863, "bond_order": 0.87, "charge": -0.89, "angle_from_the_leaving_atom": 97}, {"atoms": "Si2–O6", "group": "OH₂", "length_ang": 2.641, "bond_order": 0.11, "charge": -0.8, "hydrogen_bonds_accepted": 0, "angle_from_the_leaving_atom": 176}], "other_changing_bonds": [{"atoms": "O5–H24", "length_ang": 1.098, "bond_order": 0.53}, {"atoms": "O11–H24", "length_ang": 1.341, "bond_order": 0.3}]}, "the products' complex"], "barrier_at_25_C_kJ_per_mol": {"ωB97M-V": 80.2, "PBE0-D3(BJ)": 85.9, "r²SCAN-D4": 84.6, "LC-ωPBE-D3(BJ)": 81.8, "ωB97M-V in C-PCM": 87.0}}, "starts_in_the_search": 10602, "series": ["Si–OH, with OH or CH₃ on the centre, in which what changes is the number of CH₃ groups on the centre", "Si(CH₃)₃–OH with each etchant"], "structures_ang": {"the separate cluster": ["C 0.911 1.222 0.912", "Si -0.200 0.143 -0.131", "C 0.673 -0.459 -1.662", "C -0.860 -1.277 0.886", "O -1.486 1.062 -0.714", "H 0.367 1.624 1.784", "H 1.302 2.073 0.330", "H 1.771 0.643 1.290", "H 1.034 0.386 -2.272", "H 1.545 -1.077 -1.388", "H 0.004 -1.074 -2.286", "H -1.527 -1.919 0.288", "H -0.032 -1.901 1.262", "H -1.428 -0.909 1.757", "H -2.073 1.462 -0.056"], "the reactants' complex": ["C -2.775 -0.739 0.047", "Si -1.534 -0.382 -1.296", "C -2.178 0.880 -2.504", "C -0.934 -1.930 -2.134", "O -0.142 0.250 -0.555", "O -0.274 2.279 1.175", "O 2.926 -0.098 2.149", "P 2.353 -1.444 1.578", "O 2.981 -1.689 0.158", "O 0.795 -1.246 1.372", "O 2.630 -2.566 2.498", "O 2.440 2.153 0.984", "O -0.676 0.458 3.142", "O 2.331 0.026 -1.666", "H -2.368 -1.456 0.779", "H -3.698 -1.169 -0.377", "H -3.046 0.184 0.586", "H -1.425 1.112 -3.275", "H -2.444 1.818 -1.989", "H -3.082 0.503 -3.010", "H -0.168 -1.697 -2.892", "H -0.493 -2.627 -1.403", "H -1.767 -2.446 -2.638", "H -0.249 1.091 -0.033", "H -0.867 3.044 1.157", "H -0.529 1.726 1.959", "H 2.721 0.776 1.660", "H 2.761 -1.014 -0.578", "H 0.489 -0.677 0.591", "H 2.876 2.870 1.470", "H 1.470 2.328 1.066", "H -0.196 -0.249 2.664", "H -1.585 0.131 3.223", "H 2.255 -0.396 -2.536", "H 1.401 0.194 -1.374"], "saddle 1": ["C -0.434 -0.521 1.446", "Si 1.247 -1.120 0.896", "C 2.145 -0.279 -0.511", "C 2.276 -2.175 2.037", "O 0.563 -2.589 -0.053", "O 0.704 2.917 1.292", "O -2.938 -0.492 -1.041", "P -1.801 -0.875 -2.082", "O -2.549 -1.020 -3.503", "O -1.289 -2.237 -1.672", "O -0.804 0.227 -2.259", "O -0.770 2.561 -0.997", "O -3.451 2.076 -0.761", "O 1.958 0.691 2.148", "H -0.430 -0.326 2.529", "H -0.699 0.416 0.936", "H -1.218 -1.261 1.232", "H 2.084 -0.863 -1.442", "H 1.724 0.719 -0.703", "H 3.209 -0.149 -0.255", "H 1.627 -2.712 2.748", "H 3.007 -1.589 2.611", "H 2.825 -2.932 1.452", "H 1.213 -3.173 -0.478", "H 0.204 2.773 0.450", "H 1.306 3.653 1.105", "H -3.164 0.487 -0.963", "H -3.199 -1.743 -3.534", "H -0.223 -2.428 -0.746", "H -0.545 3.232 -1.659", "H -0.721 1.686 -1.475", "H -3.785 2.265 0.129", "H -2.521 2.413 -0.772", "H 1.536 1.533 1.824", "H 2.913 0.836 2.071"], "intermediate 1": ["C 2.146 -2.087 2.143", "Si 1.244 -0.976 0.943", "C 2.109 -0.268 -0.556", "C -0.475 -0.417 1.426", "O 2.029 0.705 1.957", "O 1.036 2.978 1.041", "O -2.625 -0.753 -1.272", "P -1.484 -0.768 -2.379", "O -2.258 -0.858 -3.794", "O -0.704 -2.044 -2.180", "O -0.734 0.528 -2.422", "O -0.942 2.623 -0.817", "O -3.460 1.607 -0.438", "O 0.649 -2.526 -0.089", "H 3.070 -2.472 1.681", "H 2.420 -1.570 3.074", "H 1.520 -2.955 2.406", "H 1.857 -0.802 -1.482", "H 1.854 0.793 -0.689", "H 3.199 -0.332 -0.407", "H -0.771 0.468 0.843", "H -0.498 -0.137 2.491", "H -1.227 -1.201 1.258", "H 1.865 0.704 2.913", "H 0.339 2.837 0.350", "H 1.719 3.511 0.606", "H -2.968 0.151 -0.990", "H -2.742 -1.691 -3.924", "H 1.664 1.579 1.616", "H -0.970 3.405 -1.390", "H -0.812 1.846 -1.433", "H -3.704 1.556 0.499", "H -2.604 2.100 -0.461", "H 0.089 -2.331 -0.936", "H 0.167 -3.204 0.414"], "saddle 2": ["C 2.195 -2.172 2.089", "Si 1.248 -1.110 0.886", "C 2.135 -0.256 -0.517", "C -0.420 -0.490 1.452", "O 2.120 0.729 2.074", "O 1.032 2.997 1.079", "O -2.564 -0.851 -1.322", "P -1.420 -0.826 -2.422", "O -2.165 -1.086 -3.828", "O -0.580 -2.068 -2.235", "O -0.724 0.501 -2.448", "O -0.931 2.566 -0.797", "O -3.359 1.417 -0.274", "O 0.674 -2.549 -0.156", "H 2.471 -1.633 3.006", "H 1.585 -3.045 2.376", "H 3.117 -2.550 1.619", "H 3.221 -0.267 -0.332", "H 1.946 -0.750 -1.481", "H 1.819 0.794 -0.601", "H -0.721 0.399 0.878", "H -0.394 -0.210 2.516", "H -1.195 -1.259 1.316", "H 1.888 0.688 3.015", "H 0.602 3.533 1.763", "H 0.325 2.820 0.409", "H -2.884 0.040 -0.972", "H -2.678 -0.323 -4.142", "H 1.713 1.574 1.743", "H -0.982 3.355 -1.357", "H -0.794 1.802 -1.426", "H -2.554 1.978 -0.400", "H -4.062 1.858 -0.776", "H 0.127 -2.341 -1.046", "H 0.209 -3.263 0.311"], "the products' complex": ["C 1.972 0.490 1.721", "Si 1.931 -0.740 0.322", "C 3.632 -1.013 -0.393", "C 1.164 -2.357 0.843", "O -0.748 -1.442 -2.371", "O -2.223 -1.957 -0.149", "O -0.547 1.944 -0.331", "P -1.976 1.587 0.215", "O -1.839 0.274 1.066", "O -3.022 1.501 -0.841", "O -2.314 2.729 1.234", "O 0.963 -0.030 -0.866", "O -0.434 3.305 2.952", "O -2.289 0.558 -3.291", "H 2.315 1.478 1.373", "H 2.658 0.150 2.514", "H 0.969 0.607 2.163", "H 4.075 -0.063 -0.737", "H 3.593 -1.703 -1.253", "H 4.306 -1.450 0.363", "H 0.178 -2.199 1.306", "H 1.036 -3.034 -0.018", "H 1.811 -2.864 1.579", "H -0.490 -2.082 -3.052", "H -1.711 -1.886 -0.994", "H -3.150 -2.051 -0.418", "H 0.067 1.151 -0.553", "H -2.009 -0.607 0.572", "H -1.310 -0.753 -2.821", "H 0.431 -0.614 -1.467", "H -2.602 0.920 -2.424", "H 0.323 2.714 2.805", "H -1.584 2.958 1.898", "H -0.082 4.198 2.807", "H -3.092 0.279 -3.756"], "saddle 3": ["C 0.332 0.111 -1.574", "Si -0.801 1.020 -0.402", "C -2.219 1.925 -1.193", "C -1.032 0.375 1.331", "O 0.211 2.471 0.019", "O -2.266 -1.132 -0.845", "O 2.669 -0.127 0.998", "P 2.716 0.989 1.984", "O 4.219 1.440 2.317", "O 2.134 0.401 3.358", "O 2.023 2.289 1.641", "O -0.550 -3.244 -0.298", "O 1.445 -2.505 1.421", "O -2.732 -1.006 -3.620", "H -0.190 -0.125 -2.514", "H 0.682 -0.834 -1.135", "H 1.215 0.723 -1.815", "H -2.718 2.573 -0.454", "H -1.843 2.569 -2.006", "H -2.965 1.239 -1.616", "H -0.632 1.079 2.076", "H -0.524 -0.591 1.463", "H -2.102 0.227 1.539", "H 1.032 2.379 0.742", "H -1.676 -1.897 -0.655", "H -2.417 -1.156 -1.814", "H 0.178 -2.978 0.319", "H 4.812 0.703 2.544", "H 1.893 -1.634 1.269", "H 0.517 3.028 -0.717", "H -0.995 -3.983 0.142", "H 2.163 -3.152 1.479", "H 2.045 1.057 4.071", "H -2.057 -0.398 -3.961", "H -2.570 -1.836 -4.095"]}, "run_times": ["search by a learned potential (OrbMol-v2) plus a model of solvation (35 atoms): 1,129 s on 32 vCPUs (AMD EPYC).", "convergence of saddles, with the descents to their ends, by B3LYP-D4 in C-PCM water, in PySCF, 3 runs (35 atoms): 1,230 to 1,364 s each on 16 vCPUs (AMD EPYC, Intel Xeon).", "relaxation of the lowest candidates by B3LYP-D4 in C-PCM water, in PySCF, 3 runs (35 atoms): 691 to 816 s each on 16 vCPUs (Intel Xeon).", "vibrations by B3LYP-D4 in C-PCM water, in PySCF, 6 runs (35 atoms): 1,195 to 1,898 s each on 32 vCPUs (AMD EPYC, Intel Xeon).", "search by a learned potential (OrbMol-v2) plus a model of solvation, 2 runs (15 to 20 atoms): 20 to 636 s each on 16 vCPUs (Intel Xeon).", "relaxation of the lowest candidates by B3LYP-D4 in C-PCM water, in PySCF, 2 runs (3 to 15 atoms): 17 to 24 s each on 4 vCPUs (AMD EPYC).", "vibrations by B3LYP-D4 in C-PCM water, in PySCF, 2 runs (3 to 15 atoms): 7 to 264 s each on 4 vCPUs (AMD EPYC).", "relaxation of the lowest candidates by B3LYP-D4 in C-PCM water, in PySCF (20 atoms): 182 s on 8 vCPUs (AMD EPYC).", "vibrations by B3LYP-D4 in C-PCM water, in PySCF (20 atoms): 343 s on 16 vCPUs (AMD EPYC).", "search by a learned potential (OrbMol-v2) plus a model of solvation (3 atoms): 10 s on 4 vCPUs (AMD EPYC).", "def2-TZVPD single points in PySCF, in four functionals in SMD water, and in ωB97M-V also in C-PCM and a vacuum, 6 runs (35 atoms): 969 to 2,234 s each on 8 vCPUs (AMD EPYC).", "def2-TZVPD single points in PySCF, in four functionals in SMD water, and in ωB97M-V also in C-PCM and a vacuum, 3 runs (3 to 20 atoms): 18 to 464 s each on 4 vCPUs (AMD EPYC, Intel Xeon)."]}